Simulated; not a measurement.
{"property": "local vibrational modes of a defect", "host": "Hf₀.₅Zr₀.₅O₂ in hafnia's polar orthorhombic form, with Hf and Zr in alternate (001) planes", "formula": "HfZrO4", "defect": "W on a site of Hf paired with an interstitial H", "symbol": "W_Hf–H_i", "charge": "-1", "space_group_of_the_host": "Pc", "series": ["Local modes of an interstitial H paired with another defect, in Hf₀.₅Zr₀.₅O₂ in hafnia's polar orthorhombic form, with Hf and Zr in alternate (001) planes", "Local modes of W_Hf–H_i in Hf₀.₅Zr₀.₅O₂ in hafnia's polar orthorhombic form, with Hf and Zr in alternate (001) planes, by charge", "Local modes of W_Hf–H_i(-1) across hosts"], "method": "Every value is calculated by DFT, and not measured, in the plane-wave PAW program VASP 6.6.1, and is in the meta-GGA r²SCAN unless it's under another method's name. The cell has 96 sites, on the lattice of r²SCAN in our DFT code, with one mean-value k-point, a cutoff of 500 eV and the PAW files H_GW, Hf_sv_GW, O_GW_new, W_sv_GW and Zr_sv_GW. Its charge has a uniform background, and its forces no correction for that. Each run began with a rough one in PBEsol, from neutral atoms, whose mismatch in charge can set off a BRMIX warning there. The form and spin that it starts from were the lowest at this charge in HSE06, in a search of many sites, shapes and spins in our DFT code, on an earlier build, in which this charge is stable for some Fermi levels. That leaves out states whose carrier spreads into the host's bands. Such a search misses a lower form in about 4% of cases. r²SCAN relaxed that start, and moved the light atom (H#1) by ±0.02 Å along three axes. The other force constants began as the perfect supercell's in r²SCAN, with guessed springs for new bonds. Those that a local mode needs were then calculated, by further moves along it, until at least 95% of it lay along calculated moves. That analysis is by our own code. To compare methods, the screened hybrid HSE06 and the GGAs PBEsol and RPBE were each set to relax the defect in that cell, and to move it there along the highest of those modes, up to three (only the highest of a degenerate set), allowing for a small change in their shape. As a check, r²SCAN did the same in a larger cell, of 144 sites. All keep that one lattice. Each method's own would change its values. There is no dispersion term, spin–orbit coupling, temperature or zero-point expansion of the lattice.", "lab_check": "For modes of H, r²SCAN passed a check against 43 measured lines, mostly stretches, in Si, Ge, III–V and II–VI compounds and oxides. Taking the anharmonic fundamental where one is given, it was 3.3% off on average and 12% at worst, and its changes between defects in one host were 15% off, with the right sign in all 61 that were over 3%. Ten of those stretches have only a harmonic value, which was 5% too high on average. With the same anharmonic shifts, HSE06 was about 4% off (mostly too high), PBEsol 6% (mostly too low) and RPBE 3%. Over both H and heavier atoms, 45 isotope shifts were 4.6% off. Most of the measured lines were read in abstracts, reviews and tables, and no mode in a gap of the host's bands was among them.", "known_error": "In 95 defects in oxides, nitrides and other crystals with wide gaps, a cell of about twice this size changed local modes by 0.5% on average and 2.6% at most, but for one that relaxed otherwise. A 2×2×2 k-mesh changed those of about 120 defects by 0.2% on average and 3% at most. Harder PAW files at 950 eV changed 115 defects' modes by 0.5% on average and 7% at most. Moving every atom changed three defects' by at most 0.2%. A mode near a band's edge can count as local in one cell and not in another, and one can be missed if it's weakly localised, above all in a gap, or if it lies mostly on a displaced neighbour. Under 1,000 cm⁻¹ HSE06's values, which come from its forces, are now and then rough. ", "definitions": "A local mode here lies outside the perfect crystal's phonon bands (over 1% above their top, or in a gap and 2.5% clear of them), and has at least 30% of its kinetic energy on the light atoms and their neighbours. The defect's other atoms may have modes of their own, which are given apart, and only where they were calculated and lie over 2% above the bands. The point group is that of the atoms within about 3 Å of the defect, to 0.05 Å. Modes that it makes degenerate are given as one, at their mean, since the cell's shape and its k-points can split them, and can lower the point group too. Wavenumbers are harmonic unless they're called anharmonic, and are for each element's commonest isotope. Whether a mode shows in infrared absorption or Raman scattering isn't calculated. A light atom's force constants and own wavenumbers are with every other atom held, along its three principal axes, and aren't lines of a spectrum. Its quartiles are those of the wavenumbers among which its kinetic energy along that axis is shared once all atoms move. Inside the host's bands these are rough, since they rest mostly on the perfect crystal's force constants, and are no sharp lines. A small v is a vacancy.", "structure_in_r²SCAN": {"shape": "One W lies 0.44 Å from a 7-fold site of Hf, with 1 H at 1.71 Å and 6 O at 2.06 to 2.20 Å. One H lies between the sites, with 1 W at 1.71 Å, 5 O at 2.01 to 2.36 Å and 1 Zr at 2.02 Å. Those two atoms are 1.71 Å apart. Of the host's other atoms, these have drawn together: O–Zr from 3.23 to 2.57 Å.", "point_group": "C1", "atoms_Å": {"H#1": "0.000 0.000 0.000", "W#2": "-1.659 -0.166 -0.362", "O#3": "-0.467 1.028 -1.669", "Zr#4": "0.274 -0.278 1.985", "O#5": "-0.835 -1.790 0.744"}, "largest_force_left_eV/Å": 0.006}, "electrons_in_r²SCAN": {"net_spin_μB": 2, "moments_in_the_atoms'_spheres_μB": {"W#2": 1.52}, "least_gap_within_one_spin_at_the_k_point_eV": 1.73, "energies_of_other_net_spins_above_it_unrelaxed_eV": {"0 μB, with every electron paired (opposed spins weren't tried, and may lie lower)": 0.8, "4 μB": 4.29}}, "top_of_the_host's_phonon_bands_in_r²SCAN": "784 cm⁻¹, from the force constants of a perfect cell of 144 sites. Those lack the long-range field of the longest longitudinal optical waves, which may lie higher, or in a gap. Without that field a gap among the optical bands can also close, and a mode in it then isn't listed.", "local_modes": [{"r²SCAN_wavenumber_cm⁻¹": 1910, "degeneracy": 1, "lies": "144% above the host's phonon bands", "motion": "It mainly stretches W#2–H#1.", "shares_of_its_kinetic_energy": {"H#1": 0.99}, "moves_for_a_longest_of_1": {"H#1": "0.94 0.07 0.33"}, "changes_of_bonds_with_those_moves": {"H#1–W#2": 1.0, "H#1–O#3": 0.46, "H#1–Zr#4": -0.45, "H#1–O#5": 0.31}, "isotopes_in_r²SCAN": [{"change": "D in place of H at H#1", "wavenumber_cm⁻¹": 1357, "shift_cm⁻¹": -553.2, "ratio_of_H's_to_D's": 1.408}], "by_method_cm⁻¹": {"r²SCAN": 1910, "HSE06": 1907, "PBEsol": 1842, "RPBE": 1867, "r²SCAN in the larger cell": 1918}, "methods'_range_as_%_of_their_mean": 3.6}, {"r²SCAN_wavenumber_cm⁻¹": 1485, "degeneracy": 1, "lies": "89% above the host's phonon bands", "shares_of_its_kinetic_energy": {"H#1": 0.98}, "moves_for_a_longest_of_1": {"H#1": "-0.24 -0.57 0.79"}, "changes_of_bonds_with_those_moves": {"H#1–W#2": -0.12, "H#1–O#3": 0.91, "H#1–Zr#4": -0.82, "H#1–O#5": -0.87}, "isotopes_in_r²SCAN": [{"change": "D in place of H at H#1", "wavenumber_cm⁻¹": 1062, "shift_cm⁻¹": -422.2, "ratio_of_H's_to_D's": 1.397}], "by_method_cm⁻¹": {"r²SCAN": 1485, "HSE06": 1494, "PBEsol": 1408, "RPBE": 1447, "r²SCAN in the larger cell": 1480}, "methods'_range_as_%_of_their_mean": 5.9}, {"r²SCAN_wavenumber_cm⁻¹": 942, "degeneracy": 1, "lies": "20% above the host's phonon bands", "shares_of_its_kinetic_energy": {"H#1": 0.87, "O#5": 0.06}, "moves_for_a_longest_of_1": {"H#1": "-0.25 0.81 0.53", "O#5": "-0.04 -0.03 0.04"}, "changes_of_bonds_with_those_moves": {"H#1–Zr#4": -0.38, "H#1–O#5": 0.46}, "isotopes_in_r²SCAN": [{"change": "D in place of H at H#1", "no_value": "It then mixes with other modes, or no longer counts as local."}], "by_method_cm⁻¹": {"r²SCAN": 942, "HSE06": 955, "PBEsol": 871, "RPBE": 895, "r²SCAN in the larger cell": 936}, "methods'_range_as_%_of_their_mean": 9.1}], "light_atoms_in_r²SCAN": [{"atom": "H#1", "neighbours_Å": {"W#2": 1.706, "O#3": 2.014, "Zr#4": 2.023, "O#5": 2.111}, "principal_axes": [{"axis": "-0.94 -0.07 -0.33", "force_constant_eV/Å²": 13.4, "own_wavenumber_cm⁻¹": 1903, "quartiles_cm⁻¹": [1910, 1910, 1910]}, {"axis": "-0.24 -0.56 0.79", "force_constant_eV/Å²": 8.01, "own_wavenumber_cm⁻¹": 1470, "quartiles_cm⁻¹": [1480, 1480, 1480]}, {"axis": "-0.25 0.82 0.51", "force_constant_eV/Å²": 3.0, "own_wavenumber_cm⁻¹": 900, "quartiles_cm⁻¹": [940, 940, 940]}], "harmonic_zero_point_energy_saved_by_D_meV": 77}], "bonds_by_method_Å": {"H#1–W#2": {"r²SCAN": 1.706, "HSE06": 1.706, "PBEsol": 1.721, "RPBE": 1.716, "r²SCAN in the larger cell": 1.705}}, "host_crystal": {"primitive_cell_Å": ["0.0000 5.0511 0.0000", "-0.0077 0.0000 5.0781", "5.2654 0.0000 -0.0080"], "supercell_matrices": {"96 sites": [[0, 0, 2], [1, 2, 0], [-2, 0, 1]]}}, "run_times": ["r²SCAN relaxation, force constants and local modes, in VASP, in the small cell (97 atoms): 4,924 s on 16 vCPUs (AMD EPYC).", "HSE06 relaxation and displacements, in VASP, in the small cell (97 atoms): 37,346 s on 32 vCPUs (AMD EPYC).", "PBEsol relaxation and displacements, in VASP, in the small cell (97 atoms): 2,802 s on 16 vCPUs (AMD EPYC).", "RPBE relaxation and displacements, in VASP, in the small cell (97 atoms): 1,761 s on 16 vCPUs (AMD EPYC).", "r²SCAN relaxation and displacements, in VASP, in the main cell (145 atoms): 6,481 s on 32 vCPUs (AMD EPYC).", "r²SCAN single point at another spin, in VASP, in the small cell, 2 runs (97 atoms): 305 to 426 s each on 16 vCPUs (AMD EPYC, Intel Xeon)."]}